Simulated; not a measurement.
{"material": "P6₃/mmc InSe(0001) on F-43m ZnSe(111)A", "family": "junctions of semiconductors and insulators", "design": {"substrate": "ZnSe", "film": "InSe", "fit": 1}, "method": "One abrupt interface between two stoichiometric slabs in vacuum, at 0 K, with the film strained to the substrate. Indices are on the axes of each space group's standard setting. Each crystal was relaxed beforehand in r²SCAN+rVV10 in VASP. The learned potential PET-MAD ranked its faces and endings, and with D3 chose the arrangement, and but for magnetic metals and some other magnets set the film's thinning and inner displacements and each slab's far face, which DFT holds as they are. r²SCAN+rVV10 in our DFT code (PAW, 480 eV, dipole correction) relaxed up to 6 Å on each side of the interface, and the same atoms of each slab alone, for up to three pairs of endings. The values are those of the pair with the highest work of separation less the cost of its two cuts, which is the potential's less what the bare slabs gain in DFT. Band edges are those of the unstrained bulk crystals in HSE06, plus any spin–orbit shift from r²SCAN in VASP, lined up by the atoms' potentials in each slab's middle, and followed to the interface along any field there.", "check_against_measurements": {"summary": "The valence offsets were compared with published measurements on 103 pairs, whatever face was measured, and the conduction offsets on 40, many of them derived from measured gaps. They were 0.91 and 0.93 eV off (root mean square). Half of the valence offsets were within 0.38 eV, but 19 missed by over 1 eV, and the worst by 3.9 eV. Sorted afterwards, those with a face that is said to be made neutral by a partly filled plane, or with a warning of a field, did no better than predicting no change, and those with a gap of over 6 eV were about 1.2 eV off. The work and the dipole are unchecked. About a fifth of the library was added after this comparison: most of its magnets, ordered alloys and semimetals, every crystal of over 24 atoms, and those with Pr, Nd or a noble gas.", "properties": {"valence offset": {"bar": "missed, with a mean error in a change of 0.92 eV, against a bar of 0.35 and 1.76 for predicting no change", "least_change_taken_as_resolved": "0.95 eV"}, "conduction offset": {"bar": "missed, with a mean error in a change of 0.70 eV, against a bar of 0.35 and 1.42 for predicting no change", "least_change_taken_as_resolved": "0.95 eV"}}}, "known_limit": "Our DFT code often warns that a k-mesh, which is shifted off Γ, lacks the crystal's symmetry. For 107 bulk crystals with that warning, the HSE06 gaps were within 0.1 eV of VASP's. Its effect on the slabs is untested.", "warnings": ["Nothing tests how far the two crystals would react in time, or whether this interface could be grown. Other faces, endings or oxygen contents can give very different values."], "caution": "Some of these results are doubtful; see the notes after them.", "substrate": {"formula": "ZnSe", "space_group": "F-43m", "lattice_lengths_A": [5.645, 5.645, 5.645], "face": "(111)A", "cells_in_the_ending": 4, "outer_planes_before_relaxing": "Zn₃, Se₄ at 0.8 Å", "on_the_relaxed_bare_face": "each element's outermost atom lies at a depth of 0.0 Å for Zn and 0.1 Å for Se", "hse06_gap_eV": 2.34, "r2scan_rvv10_gap_without_spin_orbit_coupling_eV": 1.87, "spin_orbit_coupling_included": true, "bare_ionisation_energy_eV": 5.52, "bare_electron_affinity_eV": 3.17}, "film": {"formula": "InSe", "space_group": "P6_3/mmc", "lattice_lengths_A": [4.026, 4.026, 16.911], "face": "(0001)", "cells_in_the_ending": 1, "outer_planes_before_relaxing": "Se, In at 1.3 Å", "on_the_relaxed_bare_face": "each element's outermost atom lies at a depth of 0.0 Å for Se and 1.3 Å for In", "note": "The lattice lengths are the unstrained crystal's, and the bare levels the strained film's.", "hse06_gap_eV": 1.12, "r2scan_rvv10_gap_without_spin_orbit_coupling_eV": 0.81, "spin_orbit_coupling_included": true, "bare_ionisation_energy_eV": 5.67, "bare_electron_affinity_eV": 4.55}, "fit": "4 cells of InSe(0001) on 4 of ZnSe(111)A, with [2-1-10] along [10-1], in 55.2 Å² and 104 atoms; the film is strained by −0.9% and −0.9% in the plane and +0.7% along its normal", "values": {"valence_offset_eV": -0.66, "conduction_offset_eV": -1.88, "work_of_separation_J_per_m2": 0.36, "shortest_distance_across_A": 2.95, "interface_dipole_eV": -0.5, "alignment": "staggered (type II), with the lower conduction edge in InSe and the higher valence edge in ZnSe"}, "standard_errors": {}, "definitions": {"valence_offset_eV": "The film's valence edge less the substrate's.", "conduction_offset_eV": "The film's conduction edge less the substrate's.", "work_of_separation_J_per_m2": "The energy to part the interface into two relaxed slabs, with the film still strained.", "shortest_distance_across_A": "The shortest distance between an atom of the substrate and one of the film.", "interface_dipole_eV": "How far joining raises the film's levels against the substrate's, from where a common vacuum level puts them."}, "search": ["the learned potential PET-MAD, with D3's dispersion, relaxed 32 placings of 2 pairs of endings, and has a work of separation of 0.44 J/m² for this one", "ZnSe(111)A is made neutral by a partly filled outer plane, and ends, before relaxing and in 4 cells of its face, in Zn₃, Se₄ at 0.8 Å", "InSe ends, before relaxing and in one cell of its face, in Se, In at 1.3 Å"], "other_endings": ["in the same DFT with ZnSe ending in Se, Zn₄ at 2.4 Å, which ranks 0.33 J/m² behind: valence offset +0.71 eV, conduction offset −0.51 eV, dipole +0.04 eV and work of separation 0.16 J/m², with a bare ionisation energy of 6.35 eV for ZnSe and Se–Se nearest across (its joined cell's furthest atom, of Se, moved 2.42 Å; less sure, for a rearranged joined cell and a rearranged bare slab)"], "bonding": "shortest distance across 2.95 Å (Se–Zn, the film's atom first); contacts within 1.17 times their covalent radii and 0.7 Å of both atoms' shortest: none", "structure": {"cell_A": [[7.983, 0.0, 0.0], [-3.991, 6.913, 0.0], [0.0, 0.0, 60.48]], "symbols": "Zn Se Se Se Se Zn Zn Zn Zn Se Se Se Se Zn Zn Zn Zn Se Se Se Se Zn Zn Zn Zn Se Se Se Se Zn Zn Zn Zn Se Se Se Se Zn Zn Zn Zn Se Se Se Se Zn Zn Zn Zn Se Se Se Se Zn Zn Zn Se In In Se Se In In Se Se In In Se Se In In Se Se In In Se Se In In Se Se In In Se Se In In Se Se In In Se Se In In Se Se In In Se Se In In Se", "substrate_atoms": 56, "positions_from_the_learned_potential_A": [[5.97, 1.14, 7.28], [2.01, 5.81, 8.08], [4.04, 2.28, 8.08], [-1.99, 5.76, 7.95], [-0.06, 2.27, 8.05], [-3.84, 6.83, 9.0], [-1.99, 3.61, 9.0], [-0.13, 6.83, 9.0], [1.98, 3.44, 8.81], [-3.99, 6.91, 11.43], [-2.0, 3.46, 11.42], [-0.0, 6.91, 11.43], [1.99, 3.45, 11.29], [2.0, 1.15, 12.2], [-0.0, 4.61, 12.2], [5.99, 1.15, 12.2], [3.99, 4.61, 12.2], [2.0, 1.15, 14.64], [-0.0, 4.61, 14.64], [5.99, 1.15, 14.64], [3.99, 4.61, 14.64], [3.99, 2.3, 15.46], [2.0, 5.76, 15.46], [0.0, 2.3, 15.46], [-2.0, 5.76, 15.46], [3.99, 2.3, 17.9], [2.0, 5.76, 17.9], [0.0, 2.3, 17.9], [-2.0, 5.76, 17.9], [-2.0, 3.46, 18.72], [-0.0, 0.0, 18.72], [2.0, 3.46, 18.72], [3.99, -0.0, 18.72], [-2.0, 3.46, 21.16], [-0.0, 0.0, 21.16], [2.0, 3.46, 21.16], [3.99, -0.0, 21.16], [0.0, 4.61, 21.97], [2.0, 1.15, 21.97], [3.99, 4.61, 21.97], [5.99, 1.15, 21.97], [0.0, 4.61, 24.42], [1.99, 1.15, 24.4], [3.99, 4.61, 24.4], [5.99, 1.15, 24.4], [2.0, 5.76, 25.27], [3.99, 2.3, 25.19], [-2.0, 5.76, 25.27], [-0.0, 2.3, 25.27], [2.16, 5.85, 27.69], [3.99, 2.3, 27.65], [-2.16, 5.85, 27.69], [0.0, 2.11, 27.69], [-1.87, 3.53, 28.0], [0.0, 6.76, 28.0], [1.87, 3.53, 28.0], [2.01, 3.47, 53.2], [0.01, 2.32, 51.91], [0.0, 2.31, 49.11], [2.0, 3.46, 47.83], [0.0, 2.31, 44.68], [2.0, 3.46, 43.39], [2.0, 3.46, 40.6], [0.0, 2.31, 39.32], [2.0, 3.46, 36.17], [0.0, 2.31, 34.89], [0.0, 2.27, 32.1], [1.99, 3.47, 30.82], [-1.99, 3.47, 53.2], [4.0, 2.32, 51.91], [4.0, 2.31, 49.11], [-1.99, 3.46, 47.83], [4.0, 2.31, 44.68], [-1.99, 3.46, 43.39], [-1.99, 3.46, 40.6], [3.99, 2.31, 39.32], [-1.99, 3.46, 36.17], [4.0, 2.31, 34.9], [3.99, 2.31, 32.1], [-1.98, 3.47, 30.82], [4.0, 0.01, 53.2], [-1.99, 5.78, 51.91], [-1.99, 5.77, 49.11], [4.0, 0.01, 47.83], [-1.99, 5.77, 44.68], [3.99, 0.01, 43.39], [3.99, 0.01, 40.6], [-1.99, 5.77, 39.32], [4.0, 0.01, 36.17], [-1.99, 5.77, 34.89], [-2.03, 5.79, 32.1], [0.0, 6.91, 30.82], [0.01, 0.01, 53.2], [2.01, 5.78, 51.91], [2.0, 5.77, 49.11], [0.0, 0.01, 47.83], [2.0, 5.77, 44.68], [0.0, 0.01, 43.39], [0.0, 0.01, 40.6], [2.0, 5.77, 39.32], [0.0, 0.01, 36.17], [2.0, 5.77, 34.89], [2.04, 5.79, 32.1], [0.0, 0.01, 30.76]], "relaxed_positions_A": [[5.97, 1.14, 7.28], [2.01, 5.81, 8.08], [4.04, 2.28, 8.08], [-1.99, 5.76, 7.95], [-0.06, 2.27, 8.05], [-3.84, 6.83, 9.0], [-1.99, 3.61, 9.0], [-0.13, 6.83, 9.0], [1.98, 3.44, 8.81], [-3.99, 6.91, 11.43], [-2.0, 3.46, 11.42], [-0.0, 6.91, 11.43], [1.99, 3.45, 11.29], [2.0, 1.15, 12.2], [0.0, 4.61, 12.2], [5.99, 1.15, 12.2], [3.99, 4.61, 12.2], [2.0, 1.15, 14.64], [0.0, 4.61, 14.64], [5.99, 1.15, 14.64], [3.99, 4.61, 14.64], [3.99, 2.3, 15.46], [2.0, 5.76, 15.46], [0.0, 2.3, 15.46], [-2.0, 5.76, 15.46], [3.99, 2.3, 17.9], [2.0, 5.76, 17.9], [0.0, 2.3, 17.9], [-2.0, 5.76, 17.9], [-2.0, 3.46, 18.72], [0.0, 0.0, 18.72], [2.0, 3.46, 18.72], [3.99, 0.0, 18.72], [-2.0, 3.46, 21.16], [0.0, 0.0, 21.16], [2.0, 3.46, 21.16], [3.99, 0.0, 21.16], [0.0, 4.61, 21.97], [2.0, 1.15, 21.97], [3.99, 4.61, 21.97], [5.99, 1.15, 21.97], [-0.0, 4.61, 24.43], [1.99, 1.15, 24.41], [3.99, 4.61, 24.41], [5.99, 1.15, 24.41], [2.0, 5.76, 25.27], [3.99, 2.3, 25.18], [-2.0, 5.76, 25.27], [0.0, 2.29, 25.27], [2.17, 5.85, 27.71], [4.0, 2.3, 27.66], [-2.18, 5.86, 27.71], [0.0, 2.11, 27.71], [-1.86, 3.53, 27.91], [-0.0, 6.75, 27.91], [1.87, 3.52, 27.91], [2.0, 3.47, 53.21], [0.01, 2.32, 51.92], [0.0, 2.31, 49.13], [2.0, 3.46, 47.84], [0.0, 2.31, 44.7], [2.0, 3.46, 43.41], [2.0, 3.46, 40.62], [0.0, 2.31, 39.33], [2.0, 3.46, 36.19], [-0.0, 2.31, 34.9], [-0.0, 2.27, 32.12], [1.99, 3.47, 30.86], [-1.99, 3.47, 53.21], [4.0, 2.32, 51.92], [3.99, 2.31, 49.13], [-1.99, 3.46, 47.84], [3.99, 2.31, 44.7], [-2.0, 3.46, 43.41], [-2.0, 3.46, 40.62], [3.99, 2.31, 39.33], [-1.99, 3.46, 36.19], [3.99, 2.31, 34.91], [3.99, 2.31, 32.12], [-1.99, 3.47, 30.86], [4.0, 0.01, 53.21], [-1.99, 5.77, 51.92], [-1.99, 5.77, 49.13], [3.99, 0.01, 47.84], [-1.99, 5.77, 44.7], [3.99, 0.01, 43.41], [3.99, 0.01, 40.62], [-2.0, 5.77, 39.33], [3.99, 0.01, 36.19], [-2.0, 5.77, 34.9], [-2.03, 5.79, 32.12], [-0.0, 6.91, 30.86], [0.01, 0.01, 53.21], [2.0, 5.77, 51.92], [2.0, 5.77, 49.13], [0.0, 0.01, 47.84], [2.0, 5.77, 44.7], [0.0, 0.01, 43.41], [0.0, 0.01, 40.62], [2.0, 5.77, 39.33], [0.0, 0.01, 36.19], [2.0, 5.77, 34.9], [2.03, 5.79, 32.12], [-0.0, 0.01, 30.79]], "largest_force_eV_per_A": 0.007}, "notes_on_the_results": {"warnings": ["ZnSe's bare levels, and so the dipole, are those of its partly filled plane, and may be far from a real surface's. So may the line-up, where the crystals hardly bond."]}, "run_times": ["structure search with the learned potential PET-MAD and D3 (104 atoms): 209 s on 16 vCPUs (AMD EPYC).", "r²SCAN+rVV10 potentials and edges of a bulk crystal in our DFT code, 2 runs (2 to 8 atoms): 5 to 8 s each on 16 vCPUs (Intel Xeon).", "HSE06 band edges of a bulk crystal in our DFT code, 2 runs (2 to 8 atoms): 6 to 14 s each on 16 vCPUs (AMD EPYC, Intel Xeon).", "r²SCAN+rVV10 relaxation of a slab in our DFT code, 5 runs (48 to 104 atoms): 22 to 298 s each on 16 vCPUs (AMD EPYC, Intel Xeon).", "r²SCAN+rVV10 single point of a slab in our DFT code, 5 runs (48 to 104 atoms): 58 to 320 s each on 16 vCPUs (AMD EPYC, Intel Xeon)."]}